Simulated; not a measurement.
{"property": "nucleation of a metal on a surface: a small cluster, flat against heaped", "metal": "Sn", "atoms": 5, "substrate": "bare ZrN(100)", "series": ["Sn clusters on bare ZrN(100), by the number of atoms", "Clusters of 5 atoms on bare ZrN(100), by the metal", "Clusters of 5 Sn atoms, by the substrate"], "slab": "The slab was cut from the bulk crystal, with 4 atomic layers. The lowest 2 are held at the bulk's places. Its cell has 104 atoms. ", "method": "Plane-wave PAW DFT, with a dipole correction, a 3×3 k-mesh and 0.15 eV of Gaussian smearing, from which the energies are extrapolated to none. r²SCAN+rVV10 (cutoff 510 eV) chose the structures. RPBE (510 eV) and PBEsol (510 eV) relaxed those again wherever they give a value, with no wider search. All are on r²SCAN+rVV10's lattice. In the DFT code each final energy had a search for lower electronic states with collinear spins, which doesn't try every magnetic order. There is no spin–orbit, zero-point or thermal term, and no vibrations were calculated. The free atom is in each method's lowest state, which needn't be the real atom's.", "search": "The learned potentials PET-MAD-S v1.6.0 and PET-OMat-S v1.0.0 (with D3) and a third one relaxed 530 random, grown and altered starts, and any that split or came within 4.3 Å of its periodic image was dropped. r²SCAN+rVV10 at 450 eV on a 2×2 k-mesh shifted off Γ began to relax 21 of their low structures, and went on with 6, of which 3 had the full settings. A potential also chose some of the relaxations' steps, but every structure here ends on DFT's own forces (at most 0.06 eV/Å, or 0.08 in the other relaxed methods).", "definitions": "A cluster is heaped if an atom sits on top of others, or stands over 1.2 Å above one and clearly further from the slab, so an upright one counts. Any other is called flat, and can be tilted, puckered or even three-dimensional. Either may be a saddle. One under which a bond of the slab has parted counts apart, as reacted. Reactions, alloying and defects weren't searched for. But for their difference, the energies are of the lower of flat and heaped, and a positive binding is a gain.", "known_errors": "This method missed our own marks against measurements. In r²SCAN+rVV10, dimers' binding on metals had a median error of 47% (0.09 eV; always guessing the measured median gives 34%), too strong in 6 of 14, with the right sign in 10 of 11 changes over 0.1 eV. Lone atoms' binding, nearly all on metals, had a median error of 26% (0.53 eV; always guessing the measured median gives 15%), too strong in 21 of 26, with the right sign in 48 of 62 changes over 0.1 eV. Whether the flat cluster of six is the lower gave the observed wetting in 50 of 59 pairs, and wrongly said 'wets' in 9 and 'does not wet' in 0, while guessing that metals alone are wetted gets 50. No nitride, silica or passivated face was among these. A search of twice the effort from another seed, on 25 random pairs of this sort, ended over 0.1 eV lower for 8 of 129 structures and as much higher for 1 (by at most 1.2 eV, or 11% of that one's binding against free atoms). It found 6 forms that the first hadn't, and missed 3. With a denser mesh (and a metal one layer thicker) or a wider sheet, the binding per atom of 12 clusters of four against free atoms moved by at most 0.09 eV (2%). Heaped less flat moved by at most 0.11 eV (10% of its mean size), but for one case whose new search missed the lowest heap, by 2.0 eV.", "doubts": ["Some of these results are doubtful; see the notes after them."], "energies_eV": {"heaped less flat, for the whole cluster (positive if flat is lower)": {"r²SCAN+rVV10": 0.59, "RPBE": 0.33, "PBEsol": 0.37}, "binding per atom, against lone adatoms": {"r²SCAN+rVV10": -0.2, "RPBE": -0.07, "PBEsol": -0.03}, "binding of the last atom, against a lone adatom": {"r²SCAN+rVV10": -0.11, "RPBE": 0.05, "PBEsol": -0.1}, "binding per atom, against free atoms": {"r²SCAN+rVV10": 3.69, "RPBE": 2.77, "PBEsol": 3.67}, "binding against two clusters, of 3 and 2 atoms": {"r²SCAN+rVV10": -0.13, "RPBE": -0.03, "PBEsol": -0.2}}, "agreement_on_the_sign": {"heaped less flat, for the whole cluster (positive if flat is lower)": "all 3 methods agree", "binding per atom, against lone adatoms": "too close to tell, as a value is within 0.04 eV of zero"}, "structures_in_r²SCAN+rVV10": {"surface_cell_ang": [[11.67, 0.0], [0.0, 11.67]], "flat": {"shape": "planar", "raised_atoms": 0, "distances_between_neighbours_ang": [3.3, 3.3, 3.3, 3.3], "each_atom's_nearest_in_the_slab_ang": ["N 2.27", "N 2.27", "N 2.81", "N 2.27", "N 2.27"], "heights_over_the_clean_slab's_highest_atom_but_H_ang": [2.1, 2.1, 2.66, 2.1, 2.1], "largest_move_of_a_slab_atom_but_H_ang": 0.2, "bader_charge_e": -1.37, "atoms'_Hirshfeld_moments_muB": [0.0, 0.0, 0.0, 0.0, 0.0], "moment_of_the_cell_muB": 0.0, "work_function_eV": 3.73, "binding_within_the_cluster_lifted_off_and_frozen_eV": 6.55, "binding_of_that_frozen_cluster_to_the_slab_eV": 11.92, "distance_to_its_periodic_image_ang": 7.2, "atoms_from_its_middle_ang": ["Sn -2.71 1.81 -0.11", "Sn -1.81 -2.71 -0.11", "Sn 0.00 0.00 0.45", "Sn 2.71 -1.81 -0.11", "Sn 1.81 2.71 -0.11"], "nearest_slab_atoms_ang": ["N -2.69 1.80 -2.38", "N 1.80 2.69 -2.38", "N 2.69 -1.80 -2.38", "N -1.80 -2.69 -2.38", "N 0.00 0.00 -2.36", "Zr -0.45 2.27 -2.16", "Zr 2.28 0.46 -2.16", "Zr 0.46 -2.27 -2.16", "Zr -2.27 -0.45 -2.16", "Zr 1.34 4.96 -2.28", "Zr -4.96 1.34 -2.28", "Zr -1.34 -4.96 -2.28", "Zr 4.96 -1.34 -2.28", "Zr 4.07 3.15 -2.28", "Zr -3.15 4.07 -2.28", "Zr -4.07 -3.15 -2.28", "Zr 3.15 -4.07 -2.28"]}, "heaped": {"shape": "three-dimensional", "raised_atoms": 1, "distances_between_neighbours_ang": [2.82, 2.86, 2.92, 3.12, 3.75], "each_atom's_nearest_in_the_slab_ang": ["N 2.26", "N 2.33", "N 2.31", "N 2.45", "Zr 3.46"], "heights_over_the_clean_slab's_highest_atom_but_H_ang": [2.1, 2.15, 2.15, 2.29, 3.48], "largest_move_of_a_slab_atom_but_H_ang": 0.2, "bader_charge_e": -1.09, "atoms'_Hirshfeld_moments_muB": [0.0, 0.0, 0.0, 0.0, 0.0], "moment_of_the_cell_muB": 0.0, "work_function_eV": 3.65, "binding_within_the_cluster_lifted_off_and_frozen_eV": 8.48, "binding_of_that_frozen_cluster_to_the_slab_eV": 9.4, "distance_to_its_periodic_image_ang": 6.8, "atoms_from_its_middle_ang": ["Sn -3.46 1.23 -0.34", "Sn 1.29 2.40 -0.28", "Sn 2.16 -2.57 -0.28", "Sn -1.21 -0.92 -0.14", "Sn 1.23 -0.14 1.05"], "nearest_slab_atoms_ang": ["N -3.41 1.14 -2.60", "N 1.93 -2.40 -2.57", "N 1.06 2.04 -2.57", "N -0.70 -0.59 -2.52", "Zr -3.05 -1.15 -2.48", "Zr 3.37 2.55 -2.51", "Zr 0.61 4.37 -2.53", "Zr -1.17 1.68 -2.39", "Zr 2.42 -4.71 -2.52", "Zr 4.26 -1.99 -2.50", "Zr -3.88 3.45 -2.52", "Zr -5.70 0.70 -2.50", "Zr -0.32 -2.95 -2.46", "Zr 1.58 -0.16 -2.40"]}}, "lone_adatom": {"binding_against_the_free_atom_eV": {"r²SCAN+rVV10": 3.89, "RPBE": 2.84, "PBEsol": 3.7}, "in_r²SCAN+rVV10": {"each_atom's_nearest_in_the_slab_ang": ["N 2.24"], "heights_over_the_clean_slab's_highest_atom_but_H_ang": [2.04], "largest_move_of_a_slab_atom_but_H_ang": 0.19, "bader_charge_e": -0.59, "atoms'_Hirshfeld_moments_muB": [0.0], "moment_of_the_cell_muB": 0.0, "work_function_eV": 2.96}}, "free_atom's_unpaired_electrons": {"r²SCAN+rVV10": 2.0, "RPBE": 2.0, "PBEsol": 2.0}, "clean_slab_in_r²SCAN+rVV10": {"work_function_eV": 2.29}, "other_runs": "Those of the lone adatom, the clean slab and the other references are in this pair's record of two atoms, and each smaller cluster's in its own.", "notes_on_the_results": {"doubts": ["The program questioned the state or energy of the heaped cluster of 4 in RPBE (density_in_vacuum), the heaped cluster in RPBE (density_in_vacuum) and the free atom in PBEsol (fractionally_occupied_shell)."]}, "run_times": ["relaxations with a learned potential, and not DFT, 5 runs (109 atoms): 1 to 17 s each on one shared H100.", "search for a cluster's structures on the learned potential PET-MAD-S v1.6.0 (109 atoms): 763 s on 8 vCPUs (AMD EPYC).", "search for a cluster's structures on the learned potential PET-OMat-S v1.0.0 (109 atoms): 340 s on 8 vCPUs (AMD EPYC).", "r²SCAN+rVV10 points of a first look at a cluster, in the DFT code, 8 runs (109 atoms): 113 to 445 s each on 8 vCPUs (AMD EPYC, Intel Xeon).", "r²SCAN+rVV10 points of a first look at a cluster (first steps chosen on PET-MAD-S v1.6.0, corrected to them), in the DFT code, 6 runs (109 atoms): 113 to 364 s each on 8 vCPUs (AMD EPYC, Intel Xeon).", "r²SCAN+rVV10 points of a first look at a cluster (first steps chosen on PET-OMat-S v1.0.0, corrected to them), in the DFT code, 7 runs (109 atoms): 121 to 411 s each on 8 vCPUs (AMD EPYC, Intel Xeon).", "r²SCAN+rVV10 points that relax a cluster (first steps chosen on PET-MAD-S v1.6.0, corrected to them), in the DFT code (109 atoms): 694 s on 8 vCPUs (Intel Xeon).", "r²SCAN+rVV10 points that relax a cluster, with the search for lower states (first steps chosen on PET-MAD-S v1.6.0, corrected to them), in the DFT code, 2 runs (109 atoms): 1,384 to 3,014 s each on 32 vCPUs (Intel Xeon).", "r²SCAN+rVV10 points that relax a cluster, with the search for lower states, in the DFT code (109 atoms): 905 s on 32 vCPUs (AMD EPYC).", "RPBE points that relax a cluster, with the search for lower states (first steps chosen on PET-MAD-S v1.6.0, corrected to them), in the DFT code, 2 runs (109 atoms): 280 to 373 s each on 32 vCPUs (AMD EPYC).", "PBEsol points that relax a cluster, with the search for lower states (first steps chosen on PET-MAD-S v1.6.0, corrected to them), in the DFT code, 2 runs (109 atoms): 267 to 849 s each on 32 vCPUs (AMD EPYC, Intel Xeon).", "r²SCAN+rVV10 single points of a cluster lifted off its slab, with the search for lower states, in the DFT code, 2 runs (5 atoms): 332 to 376 s each on 8 vCPUs (Intel Xeon)."]}